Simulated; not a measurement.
{"formula": "Cm(H2PO2)3·H2O", "space_group": "P-1", "property": "magnetic ground state among collinear orders", "method": {"name": "r²SCAN+rVV10", "program": "dft", "known_error": "On compounds of Ce, Yb and the actinides in our tests, it told rightly whether a magnet has a net moment or is an antiferromagnet in 29 of 41, and gave moments to 30 of 43 that have no magnetic order."}, "notes": ["The moments are spins alone, and a site's is that within a sphere whose radius is about 0.4 of its atom's shortest bond.", "The values with spin–orbit coupling rest on a further run, with no atom moved and the spins started along c. All the others leave it out.", "Nearly all the compounds of Cm from which the hull is built are copies of like elements' compounds, so a missing competing phase is likelier than usual.", "The gap in r²SCAN+rVV10 is typically 20 to 30% too narrow, by our tests.", "With spin–orbit coupling a gap in r²SCAN+rVV10 is usually too narrow, so it needn't be nearer the real one than the gap without."], "caution": "Some of these results are doubtful; see the notes after them.", "values": {"magnetic_order": "ferromagnetic", "kind_of_order_is_decided_in_this_method": false, "net_moment_μB_per_formula_unit": 7.0, "magnetisation_T": 0.39, "site_moments_μB": {"Cm": 6.47}, "with_spin_orbit": {"sizes_of_spin_moments_μB": {"Cm": 6.3}, "net_spin_moment_μB_per_formula_unit": 6.84}, "without_it_on_the_same_k_points": {"sizes_of_spin_moments_μB": {"Cm": 6.47}, "net_spin_moment_μB_per_formula_unit": 7.0}, "list_of_orders": [{"order": "spins opposed in none of the Cm–Cm pairs at 4.24 Å, all at 4.71 Å, none at 6.06 Å and all at 6.24 Å", "energy_meV_per_magnetic_atom": -0.1}, {"order": "spins opposed in none of the Cm–Cm pairs at 4.24 Å, all at 4.71 Å, all at 6.06 Å and all at 6.24 Å", "energy_meV_per_magnetic_atom": -0.1}, {"order": "spins opposed in none of the Cm–Cm pairs at 4.24 Å, none at 4.71 Å, none at 6.06 Å and all at 6.24 Å", "energy_meV_per_magnetic_atom": 0.0}, {"order": "spins opposed in none of the Cm–Cm pairs at 4.24 Å, none at 4.71 Å, all at 6.06 Å and all at 6.24 Å", "energy_meV_per_magnetic_atom": 0.0}, {"order": "parallel spins", "energy_meV_per_magnetic_atom": 0}, {"order": "spins opposed in all of the Cm–Cm pairs at 4.24 Å, all at 4.71 Å, all at 6.06 Å and all at 6.24 Å", "energy_meV_per_magnetic_atom": 0.0}]}, "structure": {"cell": {"a": 7.025, "b": 7.883, "c": 8.62, "alpha": 110.35, "beta": 97.73, "gamma": 106.05}, "sites": [["Cm", "2i", 0.1501, 0.3145, 0.3741], ["H", "2i", 0.0582, 0.3575, 0.8849], ["H", "2i", 0.1694, 0.9934, 0.5435], ["H", "2i", 0.1882, 0.7868, 0.4647], ["H", "2i", 0.2326, 0.1714, 0.9196], ["H", "2i", 0.357, 0.6603, 0.9233], ["H", "2i", 0.3762, 0.8927, 0.8309], ["H", "2i", 0.4564, 0.8608, 0.2568], ["H", "2i", 0.4519, 0.5628, 0.1232], ["P", "2i", 0.0346, 0.1852, 0.9095], ["P", "2i", 0.3566, 0.697, 0.7745], ["P", "2i", 0.468, 0.6987, 0.2872], ["O", "2i", -0.0137, 0.2123, 0.0805], ["O", "2i", 0.1158, 0.9803, 0.2467], ["O", "2i", 0.1351, 0.8679, 0.5503], ["O", "2i", 0.1512, 0.5715, 0.6454], ["O", "2i", 0.2804, 0.6235, 0.3453], ["O", "2i", 0.3223, 0.2466, 0.599], ["O", "2i", 0.4608, 0.3335, 0.2891]], "relaxed_in": "r²SCAN+rVV10", "starting_structure": "a guess, made by putting other elements into another crystal's structure, with its cell estimated from like compounds, by learned potentials and a fit to DFT's volumes"}, "ground_state": {"method": "r²SCAN+rVV10", "program": "dft", "energy_above_hull_meV_per_atom": 49}, "notes_on_the_results": {"notes": ["By their coarse meshes of k-points, the list's energies can be several meV off.", "The lowest orders that were compared lie within 1 meV per magnetic atom of each other, so in this method the crystal would order only below about 10 K, if at all, unless other pairs of spins couple more strongly.", "The magnetic order is undecided, since the lowest states are too close to rank with confidence. One of them has opposed spins and no net moment, and the values are for another.", "This is the lowest state found from 16 collinear starts. The list's distances and energies, per Cm, are from rougher runs with fewer k-points, on the structure relaxed from parallel spins. The differences below zero are too small for those runs to tell, and the lowest had no final run. The gap depends on the order: in r²SCAN+rVV10 and on the same k-points, another state, with opposed spins and no net moment, has a gap that is 0.12 eV wider. The list leaves out further states, from 0.0 up."]}}